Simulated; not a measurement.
{"formula": "BaPtAl4Ge2", "space_group": "R-3m", "property": "orbital make-up of the electronic states", "method": {"name": "r²SCAN, with Löwdin's projections of the states", "program": "our DFT code", "known_error": "In our tests on 61 crystals, our DFT code and VASP agreed within 0.05 eV on a centre and 1 point on a share nine times in ten, but another choice of orbitals often changes a share by 10 to 60% of itself, and typically moves a centre by 0.1 eV, or by 0.3 for an early metal's d and 0.7 for a metal's p."}, "notes": ["Our DFT code projects the states on free atoms' orbitals, made orthogonal by Löwdin's method, and our own script averages over energy, so counts and shares are approximate.", "A shell's centre is the mean energy of the middle 80% of its filled states, over all its element's atoms, and its marks are the means around their 10% and 90% points. Its count includes its share of the bonds, so a formally empty shell has one too.", "Energies are from the Fermi level, and states are counted down to −12 eV, or −17 for Ba 5p, Al 3p, Ge 4s and Ge 4p. A shell may have gaps between its marks, so its centre is a mean and needn't be a level. Weight in a distant band can pull a mark far out, and the centre too.", "Densities of states are of both spins, and are converged to about 5%, except beside narrow peaks and in dips. Those at the Fermi level are averaged over about 0.1 eV, so beside a steep edge they take in its tail.", "The rest of the states lies in shells that aren't named, such as most elements' outer s, or in no orbital, as between the atoms. Most metals' empty p shells aren't projected on, so their neighbours' counts and shares take in part of that weight.", "The empty d shell of Ba is projected on for the shares, and not for the counts.", "The d shell of Ba is wide enough to take in part of the neighbours' states, so its weight at the Fermi level can be too high.", "These states are calculated without spin–orbit coupling, which would split Ba 5p and Pt 5d."], "values": {"filled_shells": {"Ba 5p": {"electrons_per_atom": 5.9, "centre_eV": -13.62, "lower_mark_eV": -13.9, "upper_mark_eV": -12.8}, "Pt 5d": {"electrons_per_atom": 9.1, "centre_eV": -4.39, "lower_mark_eV": -5.7, "upper_mark_eV": -2.6}, "Al 3p": {"electrons_per_atom": 2.0, "centre_eV": -3.86, "lower_mark_eV": -8.9, "upper_mark_eV": -0.7}, "Ge 4s": {"electrons_per_atom": 1.4, "centre_eV": -8.21, "lower_mark_eV": -10.0, "upper_mark_eV": -3.9}, "Ge 4p": {"electrons_per_atom": 3.4, "centre_eV": -2.33, "lower_mark_eV": -5.8, "upper_mark_eV": -0.6}}, "states_at_the_fermi_level_per_eV_per_atom": 0.35, "mean_states_per_eV_per_atom_in_ranges_from_the_fermi_level": {"−1.5 to 0 eV": 0.43, "−0.3 to 0 eV": 0.36, "0 to 0.3 eV": 0.28, "0 to 1.5 eV": 0.2}, "shares_at_the_fermi_level_percent": {"Al 3p": 39, "Ge 4p": 31, "Ba 5d": 13, "Pt 5d": 3, "Ge 4s": 1, "the rest": 13}, "states_at_the_fermi_level_per_eV_per_atom_of_its_element": {"Ba 5d": 0.37, "Pt 5d": 0.095, "Al 3p": 0.27, "Ge 4s": 0.009, "Ge 4p": 0.43}}, "structure": {"cell": {"a": 4.215, "c": 33.965}, "sites": [["Ba", "3a", 0, 0, 0], ["Pt", "3b", 0, 0, 0.5], ["Al", "6c", 0, 0, 0.1908], ["Al", "6c", 0, 0, 0.4249], ["Ge", "6c", 0, 0, 0.2668]], "relaxed_in": "r²SCAN", "starting_structure": "a guess, made by putting other elements into another crystal's structure, and relaxing or resizing it with learned potentials"}, "ground_state": {"method": "r²SCAN", "program": "our DFT code", "energy_above_hull_meV_per_atom": 1, "magnetic_order": "none"}, "notes_on_the_results": {"notes": ["Within 1.5 eV of the Fermi level the density of states, per eV and atom and averaged over about 0.1 eV, is highest (0.66) at the lower end of that range. Within 1.5 eV of the Fermi level it is lowest (0.14) at +0.60 eV."]}, "run_times": {"this_property": ["Our DFT code, r²SCAN single point with density of states, 2 runs (8 atoms, 10×10×10 k-mesh, 18×18×18 k-mesh for the density of states): 25 to 28 s each on 16 vCPUs (AMD EPYC).", "Of these, the runs added for the analysis of the shells (methods run: r²SCAN) used 6.7 vCPU-minutes.", "Of these, the runs added for the analysis of the Fermi level (methods run: r²SCAN) used 7.5 vCPU-minutes.", "A calculation may also rest on runs that weren't added for it."]}}